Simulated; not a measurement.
{"formula": "CsNa(NH2)2", "space_group": "P3_221", "property": "Bader charges", "method": {"name": "r²SCAN, with Bader's analysis of the density", "program": "our DFT code", "known_error": "In our tests on over 100 crystals, our DFT code's and VASP's mean charges of an element differed by 0.01 e in the median, and by about 0.3 e at most, in perchlorates, where our DFT code's match a calculation with all the electrons."}, "notes": ["A Bader charge is not an oxidation state: in a salt it's usually smaller, and in an alloy it also counts how the atoms share the space.", "Our own script averages the atoms' charges, and gives any maximum of the density on a bond between two like atoms of a non-metal or metalloid to those atoms.", "The remaining notes are on the crystal's structure and ground state.", "The gap in r²SCAN is typically 20 to 30% too narrow, by our tests."], "caution": "The crystal's structure or ground state is in some doubt; see the notes after the results.", "structure": {"cell": {"a": 6.57, "c": 9.156}, "sites": [["Cs", "3a", 0.4813, 0, "2/3"], ["Na", "3b", 0.9725, 0, "1/6"], ["N", "6c", 0.1006, 0.7853, 0.0273], ["H", "6c", 0.0801, 0.6425, 0.9704], ["H", "6c", 0.1364, 0.4084, 0.727]], "relaxed_in": "r²SCAN", "starting_structure": "a guess, made by putting other elements into another crystal's structure, and relaxing or resizing it with learned potentials"}, "values": {"mean_charges_e": {"Cs": 0.81, "Na": 0.85, "N": -1.38, "H": 0.27}, "mean_basin_volumes_Å3": {"Cs": 39.8, "Na": 9.0, "N": 21.8, "H": 5.5}}, "ground_state": {"method": "r²SCAN", "program": "our DFT code", "energy_above_hull_meV_per_atom": 0, "magnetic_order": "none"}, "notes_on_the_results": {"notes": ["The remaining notes are on the crystal's structure and ground state.", "The crystal's relaxation moved far from the starting structure."]}, "run_times": {"this_property": ["Our DFT code, r²SCAN single point with Bader charges (24 atoms, 144 k-points): 26 s on 4 vCPUs (Intel Xeon)."]}}